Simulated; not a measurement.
{"formula": "YCrS3", "space_group": "Pnma", "property": "effective masses", "method": {"name": "r²SCAN without spin–orbit coupling or phonons, as the bare bands' conductivity masses, averaged over each edge's carriers at 300 K", "program": "The DFT code and BoltzTraP2 26.3.1", "known_error": "We have no test on magnets, whose masses depend strongly on the functional."}, "notes": ["A carrier's mass is the harmonic mean over directions.", "The distance to the next band is the least at one k-point, among the states within 0.1 eV of the edge.", "The moments are held in their order, which a real crystal may have lost at 300 K. Another order, even of nearly the same energy, can halve or double a heavy mass.", "The remaining notes are on the crystal's structure and ground state.", "r²SCAN can choose the wrong magnetic order, or give one to a crystal that really has none."], "caution": "The crystal's structure or ground state is in some doubt; see the notes after the results.", "structure": {"cell": {"a": 7.621, "b": 3.707, "c": 12.871}, "sites": [["Y", "4c", 0.0897, 0.25, 0.1717], ["Cr", "4c", 0.3443, 0.25, 0.9502], ["S", "4c", 0.1929, 0.25, 0.7891], ["S", "4c", 0.3416, 0.25, 0.5079], ["S", "4c", 0.4852, 0.25, 0.1132]], "relaxed_in": "r²SCAN", "starting_structure": "a guess, made by putting other elements into another crystal's structure, and relaxing or resizing it with learned potentials"}, "values": {"electron_mass_mₑ": 0.55, "electron_masses_by_direction_mₑ": {"along b": 0.36, "along a": 0.63, "along c": 0.87}, "electron_density_of_states_mass_mₑ": 0.56, "effective_density_of_conduction_states_at_300_K_per_cm3": 1e+19, "conduction_bottom_at": "Γ", "distance_to_the_next_conduction_band_of_its_spin_eV": 0.37, "hole_mass_mₑ": 0.56, "hole_masses_by_direction_mₑ": {"along b": 0.34, "along a": 0.51, "along c": 2.3}, "hole_density_of_states_mass_mₑ": 0.69, "effective_density_of_valence_states_at_300_K_per_cm3": 1.4e+19, "valence_top_at": "Γ", "distance_to_the_next_valence_band_of_its_spin_eV": 0.04}, "ground_state": {"method": "r²SCAN", "program": "dft", "energy_above_hull_meV_per_atom": 32, "magnetic_order": "antiferromagnetic"}, "notes_on_the_results": {"notes": ["The remaining notes are on the crystal's structure and ground state.", "Without a U, the gap in r²SCAN of a compound with moments on an open d shell can be several times too narrow."]}, "run_times": {"this_property": ["r²SCAN single point with band energies, 6 runs (20 atoms, 112 k-points, spin-polarised): from 29 s (bands at 40 k-points) to 90 s (bands at 320 k-points) on 16 vCPUs (AMD EPYC), summing to 5.4 min.", "BoltzTraP2, band interpolation and Boltzmann transport (20 atoms, 8 bands, 314 irreducible k-points): 12 s on 4 vCPUs (Intel Xeon).", "Together these used 88 vCPU-minutes."]}}